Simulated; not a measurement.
{"property": "ideal tensile strength", "host": "AlAs", "host_structure": "zinc-blende", "load": "tension along [2 1 1]", "series": ["Ideal strengths of zinc-blende AlAs", "The ideal strength of zinc-blende crystals in tension along [2 1 1]"], "definition": "The crystal is stretched along [2 1 1], which is z, with its atoms and the other five stresses relaxed. The x axis is along [0 1 -1]. The ideal strength is the first peak of the true stress against the engineering strain, along a path that keeps the cell's periodicity and the symmetry that the load leaves. It is an upper bound for a crystal with no defects, and real ones usually fail far below it.", "method": "r²SCAN, PBEsol and RPBE each relaxed the crystal and followed its own path, in VASP 6.6.1 (a patched build), in a cell of 2 atoms with 5,832 k-points and Gaussian smearing of 0.1 eV. All values are from plane waves to 600 eV and the PAW datasets Al and As_d. Stresses were corrected for the basis's Pulay stress. An optimiser of ours relaxed whatever the load's symmetry leaves free, until what was left should change the stress by about 1% or 0.02 GPa, though a point, even the peak, can be some 6% high where the crystal is about to give way. The highest point was then nudged, within that symmetry, and relaxed again more tightly. A fall of under 2% or 0.03 GPa isn't counted as a peak. The peak is the highest calculated point, so its strain can be off by half a step, and its stress can be about 2% low. HSE06 is a single point at r²SCAN's peak, on 125 k-points. Its stress is the slope of its energy along that path, with r²SCAN's change to the finer mesh added, so it only estimates its own peak. The runs had no spin, and at the highest stress a start from parallel moments found no lower state. r²SCAN's path was tested near its highest stress, and further back if it was unstable there. The test took the phonons by finite displacements (Phonopy), at the 16 wavevectors of a supercell of 32 atoms with 64 k-points, and long waves in every direction from the elastic constants under that stress. It misses instabilities at other wavevectors, and any that has healed by that strain. Wavevectors are in the conventional cell's reciprocal vectors. Gaps are those on the k-mesh. There is no spin–orbit coupling, zero-point motion or temperature.", "known_errors": "On the cases calculated so far, the main method missed its check against published measurements, most of them taken from abstracts or at second hand: the limit in tension should be at least the strength of the best whiskers, nanowires and sheets, and was 2.4 times that at the median of 31 axes. But it was over 10% below in 5, mostly fcc metals along [1 1 0], whose measurements are themselves doubtful. Over all, the order was right in 84% of the pairs whose measurements differ by over 30%. In a sample of cases, a finer k-mesh with less smearing moved most peaks by under 1%, but several metals' by up to 7%. Where a curve pauses, the mesh can also decide whether that pause counts as the first peak, and so change the value severalfold. Single points in a second code, our DFT code, on the same structures gave most peak stresses within 2%, and all over 1 GPa within 6%. Where PBEsol's peak was estimated in the same way as HSE06's, as a test, it missed that functional's own by 1% at the median, but by over 10% in a few cases.", "peak_stress_GPa": {"r2SCAN": 15.7, "PBEsol": 14.9, "RPBE": 12.7, "HSE06": 15.7}, "agreement": "The methods span 3 GPa, or 20% of their mean size.", "strain_at_the_peak_percent": {"r2SCAN": 20.0, "PBEsol": 20.0, "RPBE": 18.8}, "how_the_path_ends": {"r2SCAN, PBEsol and RPBE": "The stress passes through a smooth peak."}, "earlier_instability": "In r²SCAN no tested phonon or long wave is clearly unstable at a strain of 17.5%, where the stress is 98% of its highest.", "peak_stress_over_modulus_under_this_load_r2SCAN": 0.133, "unstrained_crystal": {"space_group": "F-43m (216)", "conventional_cell_to_which_the_indices_refer": {"r2SCAN": {"a_ang": 5.675}, "PBEsol": {"a_ang": 5.675}, "RPBE": {"a_ang": 5.769}}, "modulus_under_this_load_from_the_elastic_constants_r2SCAN_GPa": 118, "the_same_from_a_parabola_through_the_path's_first_three_points_r2SCAN_GPa": 121, "structure_r2SCAN": {"cell_ang": [[0.0, 3.277, 2.317], [-2.006, 0.0, 3.475], [2.006, 0.0, 3.475]], "atoms_ang": ["Al 0.000 0.000 0.000", "As 0.000 0.819 2.317"]}}, "path_r2SCAN": {"columns": ["strain_percent", "stress_GPa", "energy_meV_per_atom", "volume_change_percent", "strain_along_x_percent", "strain_along_y_percent", "the_Al–As_bond_that_stretches_most_ang", "gap_eV"], "rows": ["0.0 | 0.0 | 0.0 | 0.0 | 0.0 | 0.0 | 2.457 | 1.81", "1.0 | 1.19 | 0.9 | 0.5 | -0.3 | -0.1 | 2.468 | 1.76", "2.5 | 2.93 | 5.2 | 1.3 | -0.7 | -0.4 | 2.485 | 1.69", "5.0 | 5.75 | 20.5 | 2.7 | -1.3 | -0.9 | 2.517 | 1.55", "7.5 | 8.36 | 45.0 | 4.0 | -1.9 | -1.4 | 2.553 | 1.4", "10.0 | 10.7 | 78.0 | 5.5 | -2.2 | -1.9 | 2.595 | 1.24", "12.5 | 12.8 | 118.1 | 7.0 | -2.6 | -2.4 | 2.644 | 1.01", "15.0 | 14.4 | 164.2 | 8.7 | -2.8 | -2.8 | 2.701 | 0.72", "17.5 | 15.4 | 214.3 | 10.4 | -2.9 | -3.2 | 2.768 | 0.48", "20.0 | 15.7 | 266.4 | 12.3 | -3.0 | -3.5 | 2.857 | 0.33", "22.5 | 15.2 | 317.7 | 14.3 | -2.9 | -3.9 | 2.954 | 0.24"]}, "tests_of_stability_r2SCAN": {"columns": ["strain_percent", "lowest_phonon", "stiffness_of_the_softest_long_wave_GPa"], "rows": ["17.5 | 2.39 THz at q = (0, 0.5, -0.5) | 11.6"]}, "path_PBEsol_strain_percent_and_stress_GPa": "0.0 0.01; 1.0 1.06; 2.5 2.63; 5.0 5.17; 7.5 7.57; 10.0 9.77; 12.5 11.7; 15.0 13.3; 17.5 14.4; 20.0 14.9; 22.5 14.8; 25.0 14.0", "path_RPBE_strain_percent_and_stress_GPa": "0.0 0.0; 1.0 1.02; 2.5 2.53; 5.0 4.96; 7.5 7.17; 10.0 9.14; 12.5 10.8; 15.0 12.0; 17.5 12.7; 18.8 12.7; 20.0 12.7; 21.2 12.3; 22.5 11.7", "at_the_highest_stress_r2SCAN": {"space_group": "Cm (8)", "stresses_xx_yy_zz_yz_xz_xy_GPa_tension_positive": [0.0, 0.02, 15.7, -0.02, 0.0, 0.0], "bonds_in_the_cell_with_their_lengths_unstrained_and_here_ang": ["1 Al–As: 2.46 to 2.86", "2 Al–As: 2.46 to 2.51", "1 Al–As: 2.46 to 2.45"], "structure": {"cell_ang": [[0.0, 3.161, 2.657], [-1.947, 0.0, 4.17], [1.947, 0.0, 4.17]], "atoms_ang": ["Al 0.000 0.037 -0.008", "As 0.000 0.753 2.757"]}}, "gaps_there_on_HSE06's_mesh_eV": {"HSE06": 0.78, "r2SCAN": 0.49}, "run_times": ["r²SCAN relaxation of the crystal, in VASP (2 atoms): 198 s on 16 vCPUs (AMD EPYC).", "r²SCAN relaxations along the path, in VASP, 3 runs (2 atoms): 1,054 to 1,504 s each on 16 vCPUs (AMD EPYC, Intel Xeon).", "r²SCAN single point at the peak, and a trial of moments, in VASP (2 atoms): 1,049 s on 16 vCPUs (AMD EPYC).", "HSE06 single point at the peak, in VASP (2 atoms): 143 s on 32 vCPUs (Intel Xeon).", "r²SCAN single point at the peak, in VASP (2 atoms): 22 s on 16 vCPUs (AMD EPYC).", "r²SCAN phonons and stiffness of the unstrained crystal, in VASP (32 atoms): 2,181 s on 32 vCPUs (AMD EPYC).", "r²SCAN phonons and stiffness of the strained crystal, in VASP (32 atoms): 6,825 s on 32 vCPUs (Intel Xeon).", "PBEsol relaxation of the crystal, in VASP (2 atoms): 16 s on 16 vCPUs (AMD EPYC).", "PBEsol relaxations along the path, in VASP (2 atoms): 768 s on 16 vCPUs (AMD EPYC).", "RPBE relaxation of the crystal, in VASP (2 atoms): 34 s on 16 vCPUs (AMD EPYC).", "RPBE relaxations along the path, in VASP, 2 runs (2 atoms): 233 to 1,225 s each on 16 vCPUs (AMD EPYC)."]}